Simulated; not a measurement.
{"formula": "Ba4Pd4Si3", "space_group": "C2/c", "property": "plasma frequency and Fermi velocity", "method": {"name": "r²SCAN", "program": "The DFT code and BoltzTraP2 26.3.1", "known_error": "In our tests on 28 metals, its plasma frequencies missed the measured ones by 13% in the median and were mostly too high, most of all in the magnets Fe and FeSn, at 1.7 and 2.6 times the measured."}, "notes": ["BoltzTraP2 interpolated the bands from 814 irreducible k-points. The sums over the Fermi surface are at 300 K, without spin–orbit coupling. The plasma frequency is Drude's, unscreened. All electrons are taken to have one mean free path λ, which isn't calculated. Correlations that make electrons heavier are left out."], "values": {"plasma_frequency_eV": 2.03, "rms_fermi_velocity_1e5_m_per_s": 3.34, "resistivity_times_mean_free_path_1e-16_ohm_m2": 42.3, "lowest_plasma_frequency_eV": 1.59, "highest_plasma_frequency_eV": 2.46, "resistivity_times_mean_free_path_along_best_axis_1e-16_ohm_m2": 31.0, "resistivity_times_mean_free_path_along_worst_axis_1e-16_ohm_m2": 63.9}, "structure": {"cell": {"a": 23.331, "b": 6.544, "c": 7.897, "beta": 106.44}, "sites": [["Ba", "8f", 0.0747, 0.1236, 0.4684], ["Ba", "8f", 0.1693, 0.387, 0.9268], ["Pd", "8f", 0.0488, 0.3693, 0.0619], ["Pd", "8f", 0.223, 0.145, 0.6142], ["Si", "4e", 0, 0.5753, 0.25], ["Si", "8f", 0.1963, 0.1063, 0.2959]], "relaxed_in": "r²SCAN", "starting_structure": "a guess, made by putting other elements into another crystal's structure, and relaxing or resizing it with learned potentials"}, "ground_state": {"method": "r²SCAN", "program": "dft", "energy_above_hull_meV_per_atom": 78, "magnetic_order": "none"}, "notes_on_the_results": {"notes": ["The plasma frequency is 2.46 eV at 8° from the normal to the ab plane, 1.94 along b and 1.59 at 8° from a, with a root mean square of 2.03. On their own k-mesh, these sums have 0.37 states per eV and atom at the Fermi level.", "The resistivity times λ is 31.0 × 10⁻¹⁶ Ω m² at 11° from the normal to the ab plane, 43.3 along b and 63.9 at 11° from a, with a harmonic mean of 42.3."]}, "run_times": {"this_property": ["r²SCAN single point with band energies, 8 runs (22 atoms, 100 k-points): from 39 s (bands at 112 k-points) to 89 s (bands at 407 k-points) on 16 vCPUs (Intel Xeon), summing to 9.2 min.", "BoltzTraP2, band interpolation and Boltzmann transport, 4 runs (22 atoms, 7 bands): from 3 s (43 irreducible k-points) to 6 s (814 irreducible k-points) on 4 vCPUs (AMD EPYC), summing to 15 s.", "Together these used 2.5 vCPU-hours."]}}